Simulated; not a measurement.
{"formula": "Y6MnBr10", "space_group": "P-1", "property": "effective masses", "method": {"name": "r²SCAN+rVV10 without spin–orbit coupling or phonons, as the bare bands' conductivity masses, averaged over each edge's carriers at 300 K", "program": "The DFT code and BoltzTraP2 26.3.1"}, "notes": ["A carrier's mass is the harmonic mean over directions.", "The distance to the next band is the least at one k-point, among the states within 0.1 eV of the edge.", "The moments are held in their order, which a real crystal may have lost at 300 K. Another order, even of nearly the same energy, can halve or double a heavy mass.", "The remaining notes are on the crystal's structure and ground state.", "Without a U, the gap in r²SCAN+rVV10 of a compound with moments on an open d shell can be several times too narrow.", "r²SCAN+rVV10 can choose the wrong magnetic order, or give one to a crystal that really has none."], "caution": "Some of these results are doubtful; see the notes after them.", "values": {"electron_mass_mₑ": 10, "electron_masses_by_direction_mₑ": {"at 13° from [1−10]": 6.7, "at 18° from [11−1]": 8.2, "at 19° from [111]": 45}, "electron_density_of_states_mass_mₑ": 6.7, "effective_density_of_conduction_states_at_300_K_per_cm3": 4.4e+20, "distance_to_the_next_conduction_band_of_its_spin_eV": 0.57, "hole_mass_mₑ": 2.2, "hole_masses_by_direction_mₑ": {"at 12° from c": 1.2, "at 22° from [1−1−1]": 2.6, "at 19° from the normal to the bc plane": 7.3}, "hole_density_of_states_mass_mₑ": 2.4, "effective_density_of_valence_states_at_300_K_per_cm3": 9.4e+19, "distance_to_the_next_valence_band_of_its_spin_eV": 0.01}, "structure": {"cell": {"a": 7.219, "b": 8.93, "c": 9.075, "alpha": 108.56, "beta": 97.28, "gamma": 105.85}, "sites": [["Y", "2i", 0.0287, 0.703, 0.9088], ["Y", "2i", 0.1249, 0.0443, 0.7455], ["Y", "2i", 0.3737, 0.1409, 0.1825], ["Mn", "1a", 0, 0, 0], ["Br", "2i", 0.0886, 0.3736, 0.821], ["Br", "2i", 0.2033, 0.7303, 0.6401], ["Br", "2i", 0.2658, 0.0897, 0.4662], ["Br", "2i", 0.3633, 0.4666, 0.2779], ["Br", "2i", 0.449, 0.8146, 0.0886]], "relaxed_in": "r²SCAN+rVV10", "starting_structure": "a guess, made by putting other elements into another crystal's structure, and relaxing or resizing it with learned potentials"}, "ground_state": {"method": "r²SCAN+rVV10", "program": "dft", "energy_above_hull_meV_per_atom": 48, "magnetic_order": "antiferromagnetic"}, "notes_on_the_results": {"notes": ["The gap of these bands, 0.23 eV, is well under HSE06's, 0.53, but HSE06 can overstate the gaps of such compounds, so either may be the nearer.", "The real crystal may be a metal, without these band edges.", "The magnetic cell is twice as large as the crystal's primitive cell. That folds the bands, so the next band can be the same one, brought from another wavevector."], "on_the_method": {"known_error": "We have no test on magnets or on bands as narrow as its electrons', whose masses depend strongly on the functional, and whose real carriers often hop as small polarons."}}, "run_times": {"this_property": ["r²SCAN+rVV10 single point with band energies, 5 runs (34 atoms, 40 k-points, spin-polarised): from 87 s (bands at 36 k-points) to 9.5 min (bands at 274 k-points) on 16 vCPUs (Intel Xeon), summing to 28 min.", "BoltzTraP2, band interpolation and Boltzmann transport (34 atoms, 12 bands, 530 irreducible k-points): 7 s on 4 vCPUs (AMD EPYC).", "Together these used 7.5 vCPU-hours."]}}